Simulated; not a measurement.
{"formula": "Sc5Ru6Sb", "space_group": "Immm", "property": "Bader charges", "method": {"name": "r²SCAN, with Bader's analysis of the density", "program": "our DFT code", "known_error": "In our tests on over 100 crystals, our DFT code's and VASP's mean charges of an element differed by 0.01 e in the median, and by about 0.3 e at most, in perchlorates, where our DFT code's match a calculation with all the electrons."}, "notes": ["Sites are numbered by element in the order of the structure's list, and are given only where an element's atoms differ by 0.05 e or more.", "A Bader charge is not an oxidation state: in a salt it's usually smaller, and in an alloy it also counts how the atoms share the space.", "Our own script averages the atoms' charges, and gives any maximum of the density on a bond between two like atoms of a non-metal or metalloid to those atoms.", "Electrons between the atoms, as in an electride, count as an atom's unless the density has a maximum there.", "The values leave out spin–orbit coupling."], "structure": {"cell": {"a": 4.505, "b": 6.4, "c": 13.509}, "sites": [["Sc", "2a", 0, 0, 0], ["Sc", "4i", 0, 0, 0.3365], ["Sc", "4j", 0.5, 0, 0.1683], ["Ru", "4h", 0, 0.2484, 0.5], ["Ru", "8l", 0, 0.2509, 0.165], ["Sb", "2d", 0.5, 0, 0.5]], "relaxed_in": "r²SCAN", "starting_structure": "a guess, made by putting other elements into another crystal's structure, and relaxing or resizing it with learned potentials"}, "values": {"mean_charges_e": {"Sc": 1.5, "Ru": -1.27, "Sb": 0.08}, "charges_of_unlike_sites_e": {"Ru1": -1.17, "Ru2": -1.31}, "mean_basin_volumes_Å3": {"Sc": 9.9, "Ru": 21.2, "Sb": 18.2}}, "ground_state": {"method": "r²SCAN", "program": "our DFT code", "energy_above_hull_meV_per_atom": 0, "magnetic_order": "none"}, "run_times": {"this_property": ["Our DFT code, r²SCAN single point with Bader charges (12 atoms, 480 k-points): 15 s on 16 vCPUs (AMD EPYC)."]}}